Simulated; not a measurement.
{"material": "I4/m Ti₅Se₄(100) on I4/mmm Bi₂O₂Te(103)", "family": "metals on semiconductors and insulators", "design": {"substrate": "Bi2O2Te", "film": "Ti5Se4", "fit": 1}, "method": "One abrupt interface between two stoichiometric slabs in vacuum, at 0 K, with the film strained to the substrate. Indices are on the axes of each space group's standard setting. Each crystal was relaxed beforehand in r²SCAN+rVV10 in VASP. The learned potential PET-MAD ranked its faces and endings, and with D3 chose the arrangement, and but for magnetic metals and some other magnets set the film's thinning and inner displacements and each slab's far face, which DFT holds as they are. r²SCAN+rVV10 in our DFT code (PAW, 480 eV, dipole correction) relaxed up to 6 Å on each side of the interface, and the same atoms of each slab alone, for up to three pairs of endings. The values are those of the pair with the highest work of separation less the cost of its two cuts, which is the potential's less what the bare slabs gain in DFT. Band edges are those of the unstrained bulk crystals in HSE06, plus any spin–orbit shift, lined up by the atoms' potentials in each slab's middle, and followed to the interface along any field there. The spin–orbit shifts of Bi₂O₂Te are HSE06's own, on that build. They're how far the whole zone's edges move, against the mean potential, when the coupling is turned on.", "check_against_measurements": {"summary": "The barriers were compared with published measurements on 249 pairs, whatever face was measured and with a pair's two barriers related by its measured gap, and were 0.45 eV off for electrons and 0.53 for holes (root mean square), with the largest misses on wide gaps. Their differences between two substrates under one metal beat predicting none, though for electrons only narrowly without the gaps of over 5 eV, but those between two metals on one substrate didn't: they were 0.44 eV off against 0.38, though 70% of those measured at 0.2 eV or more had the right sign. The works were compared with those of 62 pairs, mostly from liquid drops on ceramics or glass and then raised by 28% (the median by which the solid metals' calculated surface energies exceed their liquids' measured surface tensions), and were 0.76 J/m² too high on average, most of all on nitrides, SiC and diamond, and their differences were worse than predicting none (1.04 against 0.54 J/m²). The dipole is unchecked. Where two metals' barriers were calculated to differ by 0.65 eV or more, the measured difference was typically a third of that, so a ranking of metals is the calculation's, and may not hold in real contacts. The 25 electron barriers that were calculated at 0.6 eV or less, with 1.5 eV or more for holes, were 0.5 eV too low on average. About a fifth of the library was added after this comparison: most of its magnets, ordered alloys and semimetals, every crystal of over 24 atoms, and those with Pr, Nd or a noble gas. Eleven electron barriers with those metals, seven of them Cr's, were then 0.77 eV off, or 0.43 without Cr on BN, which was 2.2 eV too low. Three more were stopped unfinished.", "properties": {"electron barrier": {"bar": "missed, with an error in a change of substrate of 0.63 eV, against a bar of 0.40 and 1.31 for predicting no change", "least_change_taken_as_resolved": "0.65 eV"}, "hole barrier": {"bar": "missed, with an error in a change of substrate of 0.80 eV, against a bar of 0.40 and 1.71 for predicting no change", "least_change_taken_as_resolved": "0.8 eV"}}, "failed": {"a barrier's change between two metals on one substrate": "an error of 0.44 eV, against a bar of 0.40 and 0.38 for predicting no change", "work of separation": "an error in a change of 1.04 J/m², against a bar of 0.45 and 0.54 for predicting no change"}}, "known_limit": "Against measurements of liquid metals on crystals with a gap, this method's works of separation did worse than predicting no change. They are those of ideal, clean faces, and can be many times the measured ones, above all on diamond, SiC and nitrides. Our DFT code often warns that a k-mesh, which is shifted off Γ, lacks the crystal's symmetry. For 107 bulk crystals with that warning, the HSE06 gaps were within 0.1 eV of VASP's. Its effect on the slabs is untested.", "warnings": ["Nothing tests how far the two crystals would react in time, or whether this interface could be grown. Other faces, endings or oxygen contents can give very different values."], "caution": "Some of these results are doubtful; see the notes after them.", "substrate": {"formula": "Bi2O2Te", "space_group": "I4/mmm", "lattice_lengths_A": [3.98, 3.98, 12.696], "face": "(103)", "cells_in_the_ending": 1, "outer_planes_before_relaxing": "O, Bi₂Te at 0.7 Å, O at 1.4 Å, O at 2.9 Å", "on_the_relaxed_bare_face": "each element's outermost atom lies at a depth of 0.0 Å for O, 0.6 Å for Bi and 0.7 Å for Te", "hse06_gap_eV": 0.1, "r2scan_rvv10_gap_without_spin_orbit_coupling_eV": 0.18, "spin_orbit_coupling_included": true, "bare_ionisation_energy_eV": 4.71, "bare_electron_affinity_eV": 4.62}, "film": {"formula": "Ti5Se4", "space_group": "I4/m", "lattice_lengths_A": [9.658, 9.658, 3.485], "face": "(100)", "cells_in_the_ending": 1, "outer_planes_before_relaxing": "Se, Ti at 0.8 Å, Ti at 1.4 Å, Se at 2.1 Å", "on_the_relaxed_bare_face": "each element's outermost atom lies at a depth of 0.0 Å for Se and 0.9 Å for Ti", "note": "The lattice lengths are the unstrained crystal's, and the bare levels the strained film's.", "bare_work_function_eV": 3.52}, "fit": "3 cells of Ti₅Se₄(100) on 3 of Bi₂O₂Te(103), with [01-1] along [3-3-1], in 104.0 Å² and 201 atoms; the film is strained by +3.1% and −0.1% in the plane and −1.4% along its normal", "values": {"electron_barrier_eV": null, "hole_barrier_eV": null, "work_of_separation_J_per_m2": 0.73, "shortest_distance_across_A": 1.8, "interface_dipole_eV": null}, "standard_errors": {"electron_barrier_eV": null, "hole_barrier_eV": null, "interface_dipole_eV": null}, "definitions": {"electron_barrier_eV": "The substrate's conduction edge less the Fermi level.", "hole_barrier_eV": "The Fermi level less the substrate's valence edge.", "work_of_separation_J_per_m2": "The energy to part the interface into two relaxed slabs, with the film still strained.", "shortest_distance_across_A": "The shortest distance between an atom of the substrate and one of the film.", "interface_dipole_eV": "How far joining raises the film's levels against the substrate's, from where a common vacuum level puts them.", "standard_errors": "Rough allowances for tied endings, a field in a slab, charge in r²SCAN's bands or a semimetal's gap on the k-mesh. They aren't statistical, and leave out the method's own error."}, "search": ["the learned potential PET-MAD, with D3's dispersion, relaxed 32 placings, and has a work of separation of 0.75 J/m² for this one", "Bi₂O₂Te ends, before relaxing and in one cell of its face, in O, Bi₂Te at 0.7 Å, O at 1.4 Å, O at 2.9 Å", "Ti₅Se₄ ends, before relaxing and in one cell of its face, in Se, Ti at 0.8 Å, Ti at 1.4 Å, Se at 2.1 Å"], "other_endings": [], "bonding": "shortest distance across 1.80 Å (Ti–O, the film's atom first); contacts within 1.17 times their covalent radii and 0.7 Å of both atoms' shortest: Ti–O 1.0 per nm² at 1.80 Å, Ti–Te 1.9 per nm² at 2.83–3.12 Å, Ti–Bi 1.0 per nm² at 2.97 Å", "structure": {"cell_A": [[-5.97, -8.714, 0.0], [5.97, -8.714, 0.0], [0.0, 0.0, 51.84]], "symbols": "O Bi Te Bi O O Bi Te Bi O O Bi Te Bi O O Bi Te Bi O O Bi Te Bi O O Bi Te Bi O O Bi Te Bi O O Bi Te Bi O O Bi Te Bi O O Bi Te Bi O O Bi Te Bi O O Bi Te Bi O O Bi Te Bi O O Bi Te Bi O O Bi Te Bi O O Bi Te Bi O O Bi Te Bi O O Bi Te Bi O O Bi Te Bi O O Bi Te Bi O O Bi Te Bi O O Bi Te Bi O O Bi Te Bi O O Bi Te Bi O Se Ti Ti Se Ti Se Ti Ti Se Se Ti Ti Se Ti Se Ti Ti Se Se Ti Ti Se Ti Se Ti Ti Se Se Ti Ti Se Ti Se Ti Ti Se Se Ti Ti Se Ti Se Ti Ti Se Se Ti Ti Se Ti Se Ti Ti Se Se Ti Ti Se Ti Se Ti Ti Se Se Ti Ti Se Ti Se Ti Ti Se Se Ti Ti Se Ti Se Ti Ti Se", "substrate_atoms": 120, "positions_from_the_learned_potential_A": [[-0.01, -2.11, 6.79], [-0.01, -4.29, 7.3], [-2.0, -6.99, 7.41], [3.95, -9.98, 7.56], [-2.0, -3.43, 8.09], [-0.0, -4.68, 9.5], [0.0, -6.98, 9.95], [0.01, -1.05, 10.19], [-1.99, -3.88, 10.44], [-1.99, -6.05, 10.95], [0.0, -7.47, 12.37], [3.98, -9.73, 12.98], [0.0, -3.8, 13.1], [-1.99, -6.58, 13.21], [0.0, -0.12, 13.82], [3.98, -10.2, 15.27], [-1.99, -3.74, 15.88], [0.0, -6.52, 16.0], [0.0, -0.59, 16.11], [-0.0, -2.85, 16.72], [-1.99, -4.21, 18.17], [-1.99, -6.47, 18.78], [3.98, -9.25, 18.89], [0.0, -3.32, 19.01], [-0.0, -5.57, 19.62], [-1.99, -6.94, 21.07], [-0.0, -0.48, 21.68], [-1.99, -3.26, 21.79], [0.0, -6.04, 21.91], [0.0, -8.3, 22.52], [0.08, -0.96, 23.95], [0.01, -3.11, 24.52], [-1.96, -6.02, 24.77], [3.8, -8.55, 24.88], [4.01, -11.08, 25.39], [0.01, -3.72, 26.85], [-0.34, -5.87, 27.26], [-1.99, -8.79, 27.87], [3.94, -11.54, 27.55], [-2.16, -5.02, 28.11], [-2.0, -10.82, 6.79], [-2.0, -13.01, 7.3], [1.98, -6.99, 7.41], [-4.01, -9.98, 7.56], [1.98, -3.43, 8.09], [-1.99, -13.39, 9.5], [3.98, -6.98, 9.95], [-1.98, -9.76, 10.19], [1.99, -3.88, 10.44], [1.99, -6.05, 10.95], [3.98, -7.47, 12.37], [-3.98, -9.73, 12.98], [-1.99, -12.51, 13.1], [1.99, -6.58, 13.21], [-1.99, -8.84, 13.82], [-3.98, -10.2, 15.27], [1.99, -3.74, 15.88], [3.98, -6.52, 16.0], [-1.99, -9.3, 16.11], [-1.99, -11.56, 16.72], [1.99, -4.21, 18.17], [1.99, -6.47, 18.78], [-3.98, -9.25, 18.89], [-1.99, -12.03, 19.01], [-1.99, -14.29, 19.62], [1.99, -6.94, 21.07], [-1.99, -9.2, 21.68], [1.99, -3.26, 21.79], [3.98, -6.04, 21.91], [3.98, -8.3, 22.52], [-2.03, -9.69, 23.97], [-2.01, -11.96, 24.57], [2.0, -6.05, 24.7], [-3.97, -8.79, 24.74], [-4.01, -10.99, 25.42], [-2.0, -12.18, 26.8], [4.18, -6.12, 28.36], [2.02, -8.85, 27.38], [-3.76, -11.28, 27.66], [-3.06, -12.86, 29.26], [1.98, -10.82, 6.79], [1.98, -13.01, 7.3], [-0.01, -15.7, 7.41], [-0.03, -9.98, 7.56], [-0.01, -12.14, 8.09], [1.99, -13.39, 9.5], [-3.98, -6.98, 9.95], [2.0, -9.76, 10.19], [-0.0, -12.59, 10.44], [0.0, -14.76, 10.95], [-3.98, -7.47, 12.37], [-0.0, -9.73, 12.98], [1.99, -12.51, 13.1], [0.0, -15.29, 13.21], [1.99, -8.84, 13.82], [-0.0, -10.2, 15.27], [-0.0, -12.46, 15.88], [-3.98, -6.52, 16.0], [1.99, -9.3, 16.11], [1.99, -11.56, 16.72], [0.0, -12.92, 18.17], [-0.0, -15.18, 18.78], [-0.0, -9.25, 18.89], [1.99, -12.03, 19.01], [1.99, -14.29, 19.62], [0.0, -15.65, 21.07], [1.99, -9.2, 21.68], [-0.0, -11.98, 21.79], [-3.98, -6.04, 21.91], [-3.98, -8.3, 22.52], [1.98, -9.66, 23.96], [2.0, -11.89, 24.46], [0.03, -14.75, 24.76], [0.0, -8.8, 24.85], [0.0, -11.06, 25.37], [1.95, -12.38, 26.78], [1.83, -14.55, 27.36], [-5.81, -8.49, 28.77], [-0.03, -11.45, 27.6], [0.07, -13.63, 28.35], [4.53, -9.26, 45.05], [-1.79, -2.94, 44.13], [4.46, -7.16, 43.52], [1.92, -11.08, 43.04], [4.07, -9.58, 42.39], [0.29, -16.76, 41.9], [3.49, -12.14, 41.21], [4.09, -7.41, 40.58], [1.55, -13.61, 40.3], [3.58, -9.93, 39.8], [-4.89, -7.41, 39.54], [1.62, -11.4, 38.93], [-5.05, -9.67, 38.25], [-2.91, -8.14, 37.69], [3.22, -12.42, 37.13], [0.53, -16.5, 36.45], [1.08, -11.78, 35.84], [4.54, -9.26, 35.58], [-3.38, -8.48, 35.08], [-1.93, -3.06, 34.81], [4.61, -7.04, 34.18], [1.88, -11.12, 33.5], [4.09, -9.57, 32.98], [0.25, -16.78, 32.44], [-2.23, -3.35, 31.91], [4.17, -7.55, 30.97], [3.44, -9.99, 30.46], [0.55, -3.45, 45.05], [0.2, -5.84, 44.13], [0.48, -1.35, 43.52], [-2.06, -5.27, 43.04], [0.09, -3.77, 42.39], [-3.69, -10.95, 41.9], [-0.49, -6.33, 41.21], [0.11, -1.6, 40.58], [-2.43, -7.8, 40.3], [-0.4, -4.12, 39.8], [-2.91, -10.31, 39.54], [-2.36, -5.59, 38.93], [-3.06, -12.57, 38.25], [-0.92, -11.05, 37.69], [-0.76, -6.61, 37.13], [-3.45, -10.69, 36.45], [-2.9, -5.97, 35.84], [0.57, -3.44, 35.57], [-1.39, -11.39, 35.07], [0.07, -5.93, 34.81], [0.64, -1.25, 34.16], [-2.09, -5.32, 33.5], [0.11, -3.75, 32.98], [-3.76, -10.98, 32.25], [-0.29, -6.16, 31.87], [-0.03, -1.47, 31.04], [-0.28, -4.03, 30.35], [2.54, -6.36, 45.05], [2.19, -8.75, 44.13], [2.47, -4.26, 43.52], [-0.07, -8.18, 43.04], [2.08, -6.68, 42.39], [-1.7, -13.86, 41.9], [1.5, -9.24, 41.21], [2.1, -4.5, 40.58], [-0.44, -10.7, 40.3], [1.59, -7.02, 39.8], [-0.92, -13.22, 39.54], [-0.37, -8.5, 38.93], [-1.07, -15.48, 38.25], [1.07, -13.95, 37.69], [1.23, -9.52, 37.13], [-1.46, -13.59, 36.45], [-0.92, -8.87, 35.84], [2.54, -6.34, 35.57], [0.6, -14.29, 35.08], [2.05, -8.85, 34.8], [2.63, -4.14, 34.13], [-0.13, -8.18, 33.51], [2.11, -6.68, 32.98], [-1.72, -13.94, 32.32], [1.63, -9.05, 31.92], [2.24, -4.53, 30.88], [1.6, -7.02, 30.38]], "relaxed_positions_A": [[-0.01, -2.11, 6.79], [-0.01, -4.29, 7.3], [-2.0, -6.99, 7.41], [3.95, -9.98, 7.56], [-2.0, -3.43, 8.09], [-0.0, -4.68, 9.5], [0.0, -6.98, 9.95], [0.01, -1.05, 10.19], [-1.99, -3.88, 10.44], [-1.99, -6.05, 10.95], [0.0, -7.47, 12.37], [3.98, -9.73, 12.98], [0.0, -3.8, 13.1], [-1.99, -6.58, 13.21], [0.0, -0.12, 13.82], [3.98, -10.2, 15.27], [-1.99, -3.74, 15.88], [0.0, -6.52, 16.0], [0.0, -0.59, 16.11], [0.0, -2.85, 16.72], [-1.99, -4.21, 18.17], [-1.99, -6.47, 18.78], [3.98, -9.25, 18.89], [0.0, -3.32, 19.01], [0.0, -5.57, 19.62], [-1.99, -6.94, 21.07], [0.0, -0.48, 21.68], [-1.99, -3.26, 21.79], [0.0, -6.04, 21.91], [0.0, -8.3, 22.52], [0.06, -0.97, 23.95], [-0.0, -3.12, 24.53], [-1.96, -6.02, 24.78], [3.82, -8.58, 24.87], [4.01, -11.07, 25.41], [-0.01, -3.73, 26.85], [-0.35, -5.85, 27.31], [-2.0, -8.8, 27.71], [3.94, -11.52, 27.58], [-2.17, -5.02, 28.12], [-2.0, -10.82, 6.79], [-2.0, -13.01, 7.3], [1.98, -6.99, 7.41], [-4.01, -9.98, 7.56], [1.98, -3.43, 8.09], [-1.99, -13.39, 9.5], [3.98, -6.98, 9.95], [-1.98, -9.76, 10.19], [1.99, -3.88, 10.44], [1.99, -6.05, 10.95], [3.98, -7.47, 12.37], [-3.98, -9.73, 12.98], [-1.99, -12.51, 13.1], [1.99, -6.58, 13.21], [-1.99, -8.84, 13.82], [-3.98, -10.2, 15.27], [1.99, -3.74, 15.88], [3.98, -6.52, 16.0], [-1.99, -9.3, 16.11], [-1.99, -11.56, 16.72], [1.99, -4.21, 18.17], [1.99, -6.47, 18.78], [-3.98, -9.25, 18.89], [-1.99, -12.03, 19.01], [-1.99, -14.29, 19.62], [1.99, -6.94, 21.07], [-1.99, -9.2, 21.68], [1.99, -3.26, 21.79], [3.98, -6.04, 21.91], [3.98, -8.3, 22.52], [-2.05, -9.7, 23.96], [-2.01, -11.95, 24.58], [2.0, -6.08, 24.68], [-3.95, -8.8, 24.74], [-4.03, -11.0, 25.42], [-2.0, -12.17, 26.79], [4.17, -6.07, 28.38], [2.0, -8.85, 27.38], [-3.78, -11.3, 27.68], [-3.03, -12.84, 29.26], [1.98, -10.82, 6.79], [1.98, -13.01, 7.3], [-0.01, -15.7, 7.41], [-0.03, -9.98, 7.56], [-0.01, -12.14, 8.09], [1.99, -13.39, 9.5], [-3.98, -6.98, 9.95], [2.0, -9.76, 10.19], [-0.0, -12.59, 10.44], [0.0, -14.76, 10.95], [-3.98, -7.47, 12.37], [0.0, -9.73, 12.98], [1.99, -12.51, 13.1], [0.0, -15.29, 13.21], [1.99, -8.84, 13.82], [0.0, -10.2, 15.27], [0.0, -12.46, 15.88], [-3.98, -6.52, 16.0], [1.99, -9.3, 16.11], [1.99, -11.56, 16.72], [0.0, -12.92, 18.17], [0.0, -15.18, 18.78], [0.0, -9.25, 18.89], [1.99, -12.03, 19.01], [1.99, -14.29, 19.62], [0.0, -15.65, 21.07], [1.99, -9.2, 21.68], [0.0, -11.98, 21.79], [-3.98, -6.04, 21.91], [-3.98, -8.3, 22.52], [2.0, -9.66, 23.95], [2.0, -11.88, 24.49], [0.03, -14.74, 24.77], [0.02, -8.77, 24.87], [0.01, -11.06, 25.38], [1.95, -12.38, 26.8], [1.81, -14.57, 27.36], [-5.87, -8.58, 28.69], [-0.03, -11.44, 27.6], [0.08, -13.62, 28.37], [4.53, -9.25, 45.12], [-1.8, -2.93, 44.2], [4.46, -7.15, 43.59], [1.91, -11.07, 43.11], [4.06, -9.57, 42.46], [0.28, -16.75, 41.97], [3.48, -12.13, 41.28], [4.09, -7.4, 40.65], [1.54, -13.6, 40.37], [3.58, -9.92, 39.87], [-4.9, -7.4, 39.61], [1.61, -11.39, 39.0], [-5.05, -9.66, 38.32], [-2.91, -8.13, 37.76], [3.21, -12.41, 37.2], [0.53, -16.49, 36.52], [1.08, -11.76, 35.9], [4.54, -9.24, 35.6], [-3.37, -8.47, 35.15], [-1.94, -3.04, 34.87], [4.63, -7.02, 34.21], [1.88, -11.1, 33.54], [4.09, -9.56, 33.0], [0.27, -16.76, 32.45], [-2.22, -3.35, 31.98], [4.18, -7.55, 30.95], [3.4, -10.01, 30.48], [0.55, -3.44, 45.12], [0.19, -5.83, 44.2], [0.48, -1.34, 43.59], [-2.07, -5.26, 43.11], [0.08, -3.76, 42.46], [-3.7, -10.94, 41.97], [-0.5, -6.32, 41.28], [0.11, -1.59, 40.65], [-2.44, -7.79, 40.37], [-0.4, -4.11, 39.87], [-2.91, -10.3, 39.61], [-2.37, -5.58, 39.0], [-3.06, -12.56, 38.32], [-0.92, -11.04, 37.76], [-0.77, -6.6, 37.2], [-3.45, -10.68, 36.52], [-2.91, -5.96, 35.91], [0.57, -3.42, 35.61], [-1.39, -11.37, 35.14], [0.07, -5.92, 34.88], [0.66, -1.23, 34.21], [-2.07, -5.3, 33.58], [0.13, -3.73, 33.02], [-3.76, -10.98, 32.26], [-0.26, -6.11, 31.95], [-0.03, -1.44, 31.04], [-0.26, -3.99, 30.4], [2.54, -6.35, 45.12], [2.18, -8.74, 44.2], [2.47, -4.25, 43.59], [-0.08, -8.17, 43.11], [2.07, -6.67, 42.46], [-1.71, -13.85, 41.97], [1.49, -9.23, 41.28], [2.1, -4.49, 40.65], [-0.45, -10.69, 40.37], [1.59, -7.01, 39.87], [-0.92, -13.21, 39.61], [-0.38, -8.49, 39.0], [-1.07, -15.47, 38.32], [1.07, -13.94, 37.76], [1.22, -9.51, 37.2], [-1.46, -13.58, 36.52], [-0.91, -8.86, 35.91], [2.55, -6.32, 35.6], [0.61, -14.27, 35.15], [2.05, -8.85, 34.87], [2.64, -4.12, 34.16], [-0.11, -8.15, 33.58], [2.12, -6.66, 33.0], [-1.71, -13.93, 32.33], [1.61, -9.02, 31.96], [2.27, -4.54, 30.89], [1.6, -7.0, 30.41]], "largest_force_eV_per_A": 0.027}, "notes_on_the_results": {"warnings": ["Spin–orbit coupling may close or invert Bi₂O₂Te's gap, so its edges may be out by a few tenths of an eV.", "The Fermi level has reached r²SCAN's own conduction band, whose carriers hold it back, so the barriers are less sure. The edges are read just behind the relaxed atoms.", "The joined cell has rearranged, moving an atom of O in Bi₂O₂Te by 1.6 Å, and another search could end elsewhere.", "The comparison with measurements had no search of the whole zone, and took every spin–orbit shift from r²SCAN, so it doesn't test how the edges of Bi₂O₂Te are found here."], "why_null": "Values of electron_barrier_eV, hole_barrier_eV and interface_dipole_eV that aren't known to be sound are left out."}, "run_times": ["structure search with the learned potential PET-MAD and D3 (201 atoms): 636 s on 16 vCPUs (AMD EPYC).", "r²SCAN+rVV10 potentials and edges of a bulk crystal in our DFT code (5 atoms): 5 s on 16 vCPUs (Intel Xeon).", "HSE06 band edges of a bulk crystal in our DFT code (5 atoms): 6 s on 16 vCPUs (AMD EPYC).", "r²SCAN+rVV10 relaxation of a slab in our DFT code, 3 runs (81 to 201 atoms): 89 to 1,122 s each on 16 vCPUs (AMD EPYC).", "r²SCAN+rVV10 single point of a slab in our DFT code (201 atoms): 481 s on 60 vCPUs (Intel Xeon).", "r²SCAN+rVV10 single point of a slab in our DFT code, 2 runs (81 to 120 atoms): 145 to 307 s each on 16 vCPUs (AMD EPYC).", "HSE06 band edges of Bi₂O₂Te, at listed points and over the zone, in our DFT code (5 atoms): 12 s on 16 vCPUs (AMD EPYC).", "HSE06 band edges of Bi₂O₂Te over the zone, without and with spin–orbit coupling, each started from r²SCAN, in our DFT code (5 atoms): 234 s on 16 vCPUs (Intel Xeon)."]}